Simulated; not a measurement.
{"property": "segregation of a dopant, solute or vacancy to a planar fault", "host": "AlN", "host_structure": "wurtzite", "fault": "I2 stacking fault on (0 0 0 1)", "guest": "Tl on a site of Al, neutral", "series": ["Guests on sites of Al at the I2 stacking fault on (0 0 0 1) in wurtzite AlN"], "definition": "A segregation energy is that of the cell with the guest at a site, less that with it at the reference, 12.2 Å from the fault's middle. A negative one means that the fault binds the guest. The record is for this charge alone, which needn't be the stable one.", "method": "r²SCAN, with plane waves and PAW, in a fixed periodic cell of 240 sites, in which the faults lie 25 Å apart and the guest 10.8 Å from its images. The learned potential PET-MAD, which knows no charge, relaxed 24 starts, with the guest or its neighbours pushed off each site. r²SCAN relaxed every atom, from each ideal site, shaken and without symmetry. The plane waves faded out smoothly about a cutoff of 510 eV, with Gaussian smearing of 0.01 eV, and energies are taken to zero width. The k-mesh was 2×2×1, shifted off Γ. The DFT code's search for lower electronic states ran on each final structure, and included magnetic ones. HSE06 and PBEsol repeated the main sites as single points on r²SCAN's structures, at 480 and 480 eV. The structures were scaled by 1.002 for PBEsol, which brings the pure host to that functional's own volume. There is no spin–orbit coupling, and no vibration or temperature. Neighbours are listed out to 2.30 Å, or to 1.22 times the nearest one's distance if that is more.", "known_errors": "No segregation energy has been checked against a measurement. Wider or longer cells moved ten guests' energies by 0.003 eV (3%) on average, and at most by 0.019. A search with about three times the starts, and harder shakes, changed one of 32 cases drawn at random by over 0.01 eV: an interstitial H, by 0.08. None of those guests had a lone pair.", "segregation_energy_on_the_site_nearest_the_fault's_middle_eV": {"r2SCAN": -0.32, "HSE06": -0.316, "PBEsol": -0.306}, "agreement": "The methods agree on the sign. They span 0.014, or 4% of their mean size.", "sites": [{"height_ang": 0.3, "segregation_energy_eV": {"r2SCAN": -0.32, "HSE06": -0.316, "PBEsol": -0.306}, "r2SCAN": {"without_the_guest": {"stacking": "cubic", "neighbours_ang": "3 N at 1.894, 1 N at 1.908", "bader_charge_e": 2.49}, "neighbours_ang": "3 N at 2.159, 1 N at 2.199", "move_off_the_site_ang": 0.02, "bader_charge_e": 1.09, "gap_on_a_mesh_that_misses_the_band_edges_eV": 4.32}}, {"height_ang": -2.22, "segregation_energy_eV": {"r2SCAN": -0.116, "HSE06": -0.117, "PBEsol": -0.109}, "r2SCAN": {"without_the_guest": {"stacking": "cubic", "neighbours_ang": "3 N at 1.890, 1 N at 1.909", "bader_charge_e": 2.5}, "neighbours_ang": "3 N at 2.160, 1 N at 2.177", "move_off_the_site_ang": 0.03, "bader_charge_e": 1.13, "gap_on_a_mesh_that_misses_the_band_edges_eV": 4.39}}, {"height_ang": 2.81, "segregation_energy_eV": {"r2SCAN": -0.197}, "r2SCAN": {"without_the_guest": {"stacking": "hexagonal", "neighbours_ang": "4 N at 1.894", "bader_charge_e": 2.5}, "neighbours_ang": "3 N at 2.158, 1 N at 2.189", "move_off_the_site_ang": 0.03, "bader_charge_e": 1.1, "gap_on_a_mesh_that_misses_the_band_edges_eV": 4.28}}, {"height_ang": -4.71, "segregation_energy_eV": {"r2SCAN": 0.008}, "r2SCAN": {"without_the_guest": {"stacking": "hexagonal", "neighbours_ang": "3 N at 1.890, 1 N at 1.896", "bader_charge_e": 2.5}, "neighbours_ang": "3 N at 2.160, 1 N at 2.168", "move_off_the_site_ang": 0.02, "bader_charge_e": 1.14, "gap_on_a_mesh_that_misses_the_band_edges_eV": 4.48}}, {"height_ang": 10.29, "segregation_energy_eV": {"r2SCAN": 0.0}, "r2SCAN": {"without_the_guest": {"stacking": "hexagonal", "neighbours_ang": "3 N at 1.890, 1 N at 1.896", "bader_charge_e": 2.5}, "neighbours_ang": "3 N at 2.159, 1 N at 2.174", "move_off_the_site_ang": 0.02, "bader_charge_e": 1.14, "gap_on_a_mesh_that_misses_the_band_edges_eV": 4.36}}, {"height_ang": -12.18, "role": "the reference", "stands_at_eV": 0.0, "r2SCAN": {"without_the_guest": {"stacking": "hexagonal", "neighbours_ang": "3 N at 1.890, 1 N at 1.896", "bader_charge_e": 2.5}, "neighbours_ang": "3 N at 2.159, 1 N at 2.174", "move_off_the_site_ang": 0.02, "bader_charge_e": 1.14, "gap_on_a_mesh_that_misses_the_band_edges_eV": 4.39}}], "change_in_the_fault's_energy_for_each_percent_of_those_sites_mJ_per_m2": {"about": "It's an estimate for dilute guests spread at random, with no segregation. One part sums the energies on the 4 atomic planes of Al nearest the fault, and is uncertain by about 0.4, from the reference alone. The other is from the fault's own stress, as each per cent changes the lattice by +0.181%, taken as alike along all axes.", "r2SCAN": -6.7, "its_parts": {"from_the_sites": -12.0, "from_the_lattice": 5.3}}, "relaxation_volume_at_the_reference_from_the_cell's_pressure_r2SCAN_ang3": 11.4, "clean_fault_r2SCAN": {"energy_mJ_per_m2": 210, "expansion_along_the_normal_ang": 0.069, "volume_for_each_site_ang3": 10.44}, "perfect_crystal_r2SCAN": {"space_group": "P6_3mc (186)", "unstrained_cell_to_which_the_indices_refer": {"a_ang": 3.107, "b_ang": 3.107, "c_ang": 4.979, "alpha": 90.0, "beta": 90.0, "gamma": 120.0}, "bulk_modulus_at_fixed_shape_and_sites_GPa": 211, "unstrained_gap_eV": 4.91}, "structures_r2SCAN": {"about": "The atoms are those nearest the guest, in Å from it, with z along the fault's normal.", "cell_ang": [[9.321, -5.382, 0.0], [0.0, 10.763, 0.0], [-1.554, -0.897, 24.964]], "at_a_height_of_0.3_ang": ["Tl 0.000 0.000 0.000", "N -1.773 -1.024 -0.687", "N 0.000 2.047 -0.687", "N 1.773 -1.024 -0.687", "N 0.000 0.000 2.199", "Al -1.590 -0.918 -2.559", "Al 0.000 1.836 -2.559", "Al 1.590 -0.918 -2.559", "Al 1.581 0.913 2.585", "Al 0.000 -1.826 2.585", "Al -1.581 0.913 2.585", "Al 1.579 2.744 0.012", "Al 3.166 -0.005 0.012", "Al -1.587 -2.740 0.012", "Al 1.587 -2.740 0.012", "Al -3.166 -0.005 0.012", "Al -1.579 2.744 0.012"], "at_the_reference": ["Tl 0.000 0.000 0.000", "N -1.766 -1.020 -0.710", "N 1.766 -1.020 -0.710", "N 0.000 2.039 -0.710", "N 0.000 0.000 2.174", "N 0.000 0.000 -3.097", "Al -1.585 -0.915 2.545", "Al 1.585 -0.915 2.545", "Al 0.000 1.831 2.545", "Al -1.588 -0.917 -2.569", "Al 1.588 -0.917 -2.569", "Al 0.000 1.833 -2.569", "Al 1.573 2.742 -0.022", "Al 3.161 -0.009 -0.022", "Al -1.588 -2.733 -0.022", "Al 1.588 -2.733 -0.022", "Al -3.161 -0.009 -0.022", "Al -1.573 2.742 -0.022"]}, "run_times": ["r²SCAN relaxation of the perfect crystal, in the DFT code (4 atoms): 10 s on 8 vCPUs (AMD EPYC).", "r²SCAN relaxation of a fault, with single points of it and of the perfect crystal, in the DFT code (20 atoms): 39 s on 16 vCPUs (AMD EPYC).", "a search of a guest's sites and forms on the learned potential PET-MAD (240 atoms): 194 s on 16 vCPUs (AMD EPYC).", "r²SCAN runs of the wide cell without a guest, in the DFT code, 2 runs (240 atoms): 14 to 79 s each on 16 vCPUs (AMD EPYC).", "r²SCAN relaxation and single point of a guest at one site, in the DFT code, 6 runs (240 atoms): 124 to 533 s each on 16 vCPUs (AMD EPYC, Intel Xeon).", "HSE06 single points on r²SCAN's structures, in the DFT code (240 atoms): 2,194 s on 32 vCPUs (AMD EPYC 9755).", "PBEsol search for the perfect crystal's volume, in the DFT code (4 atoms): 4 s on 8 vCPUs (AMD EPYC).", "PBEsol single points on r²SCAN's structures, in the DFT code, 3 runs (240 atoms): 94 to 117 s each on 16 vCPUs (Intel Xeon 6975P-C)."]}